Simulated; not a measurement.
{"series": "Paramagnetic pairs with an interstitial Cr in silicon, at the charge +1", "what_changes": "its partner (a small v is a vacancy)", "about": "These values are gathered from the members' own records, and the series may have further members that aren't given here. A pair of members is compared in the methods that have both. The methods disagree on it if two put it in opposite orders, each by more than any stated margin, and it's otherwise too close to tell if one is within that margin. Signs are counted likewise. A percentage is null where the mean size is within the margin. Agreement between methods doesn't show that they're right.", "quantities": [{"quantity": "the principal hyperfine coupling of ²⁹Si, for the shell and along the axis where it's largest in HSE06, in MHz", "methods_and_checks": ["These are calculated by DFT in VASP, in HSE06, a dielectric-dependent PBE0, r²SCAN and PBEsol, all at HSE06's static structure, with no spin–orbit coupling. Even in the hybrids, a small isotropic part can be off by tens of per cent or more for that reason, as each record's tests on radicals show. Each cell has one k-point. For the same spin density a coupling goes as 1/S. Against measured couplings, HSE06's median error in size was 7% for nuclei other than transition-metal guests' own, which passed our check, and 39% for those, which missed it: d³ and d⁵ ions were too small, and the d⁷ and d⁸ ions of Co, Ni and Cu too large."], "members": [{"member": "Al_Si, S = 2", "HSE06": 12.7, "DD-PBE0": 10.2, "r²SCAN": 11.7, "PBEsol": 8.56}, {"member": "Au_Si, S = 1", "note": "has opposed spins", "HSE06": 83.9, "DD-PBE0": 63.9, "r²SCAN": 73.8}, {"member": "B_Si, S = 2", "HSE06": 11.1, "DD-PBE0": 9.9, "r²SCAN": 10.3, "PBEsol": 6.31}, {"member": "Ga_Si, S = 2", "HSE06": 12.8, "DD-PBE0": 10.4, "r²SCAN": 11.4, "PBEsol": 8.63}, {"member": "Ge_Si, S = 5/2", "HSE06": 9.61, "DD-PBE0": 8.7, "r²SCAN": 8.33, "PBEsol": 6.56}, {"member": "In_Si, S = 2", "HSE06": 15.8, "DD-PBE0": 12.2, "r²SCAN": 14.0, "PBEsol": 9.69}, {"member": "Sn_Si, S = 5/2", "HSE06": 9.21, "DD-PBE0": 8.34, "r²SCAN": 8.09, "PBEsol": 6.21}, {"member": "Zn_Si, S = 3/2", "note": "has opposed spins", "HSE06": 41.8, "DD-PBE0": 29.0, "r²SCAN": 32.6, "PBEsol": 20.6}]}]}